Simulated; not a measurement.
{"material": "amorphous Si₅₈Sr₂₈Al₈Ti₆ oxide", "family": "silicate, aluminate and oxynitride glasses", "design": {"Al": 8, "Mg": 0, "Sr": 28, "La": 0, "Y": 0, "Sc": 0, "Ta": 0, "Ti": 6, "nitrogen": 0}, "nominal_atomic_percent": {"Si": 21.64, "Sr": 10.45, "Al": 2.98, "Ti": 2.24, "O": 62.69}, "method": "One small cell of this glass, which a learned potential quenched from the melt. r²SCAN in the DFT code relaxed the atoms without spin, in a cell whose volume the potential had set, and HSE06 was run on the result. A gap lies between a cell's highest filled and lowest empty levels at Γ, so tail and defect states count. The formation energy is from the elements' crystals and O₂ and N₂ molecules, with no correction. The quench is many orders of magnitude faster than any real melt's, and the glass has no hydrogen or pores, so a deposited film may be denser or lighter. This composition may crystallise or unmix when it is really melted.", "check_against_measurements": "None of these values has been checked against measurements.", "atoms_in_the_cell": {"Al": 2, "O": 50, "Si": 17, "Sr": 9, "Ti": 2}, "shows_crystalline_order": false, "formation_energy_ev_per_atom": -3.077, "r2scan_gap_ev": 2.494, "hse06_gap_ev": 3.836, "relaxation": {"converged": true, "steps": 10, "energy_change_ev": -0.217, "largest_force_left_ev_per_angstrom": 0.046}, "structure_from_the_learned_potential": {"cubic_cell_side_angstrom": 10.615, "positions_angstrom": {"Al": [[2.405, 2.506, 4.577], [1.72, 2.509, 7.596]], "O": [[2.221, 1.698, 6.147], [3.54, 6.435, 6.785], [7.628, 4.911, 1.892], [7.122, 0.319, 6.334], [9.306, 4.335, 5.399], [3.743, 8.201, 0.884], [6.071, 8.593, 2.193], [1.257, 7.564, 4.74], [1.817, 9.723, 2.09], [0.435, 8.619, 8.214], [7.032, 9.053, 4.449], [4.277, 8.687, 4.307], [9.28, 3.158, 3.115], [9.372, 4.572, 8.985], [8.482, 9.786, 0.828], [7.089, 8.196, 6.976], [0.032, 2.282, 8.119], [3.849, 3.623, 4.311], [4.345, 4.908, 8.681], [6.84, 0.837, 10.08], [0.691, 3.517, 10.343], [5.81, 6.632, 3.935], [5.593, 2.057, 7.791], [1.514, 1.391, 0.962], [9.937, 8.126, 2.854], [8.477, 9.737, 8.878], [7.35, 2.326, 1.546], [1.293, 8.367, 10.571], [3.239, 3.473, 0.602], [5.256, 1.648, 5.186], [9.26, 6.55, 7.121], [9.147, 9.331, 6.119], [4.675, 10.325, 7.043], [1.731, 7.075, 2.255], [2.05, 6.423, 8.926], [1.075, 3.559, 4.241], [5.816, 6.716, 0.266], [3.046, 8.904, 8.622], [2.512, 1.152, 3.475], [9.021, 2.223, 10.105], [7.07, 5.349, 7.991], [2.402, 1.894, 9.159], [6.053, 9.136, 10.232], [5.748, 4.117, 6.141], [2.108, 4.192, 7.452], [6.547, 3.458, 3.746], [8.615, 7.124, 9.406], [6.559, 3.437, 9.841], [3.967, 0.464, 1.199], [10.418, 5.636, 3.339]], "Si": [[5.34, 3.228, 4.836], [10.103, 3.199, 9.316], [7.77, 3.514, 2.623], [5.704, 8.232, 3.784], [5.37, 8.143, 0.798], [2.182, 8.336, 1.338], [2.603, 0.591, 1.98], [2.946, 5.462, 7.905], [7.508, 9.397, 5.997], [10.217, 4.167, 4.121], [0.465, 7.153, 3.419], [1.771, 8.032, 9.002], [5.617, 0.913, 6.602], [2.063, 2.651, 10.611], [8.574, 5.836, 8.428], [7.52, 9.961, 10.178], [7.44, 2.273, 10.533]], "Sr": [[5.215, 4.559, 1.039], [8.421, 7.019, 1.24], [0.021, 0.027, 9.939], [3.306, 6.201, 4.47], [4.323, 0.377, 9.458], [9.022, 10.235, 3.133], [2.668, 9.674, 5.778], [7.532, 5.802, 5.44], [5.238, 7.512, 8.269]], "Ti": [[9.245, 8.339, 7.751], [5.788, 3.922, 8.088]]}}, "structure_relaxed_by_dft": {"cubic_cell_side_angstrom": 10.615, "positions_angstrom": {"Al": [[2.426, 2.62, 4.502], [1.704, 2.567, 7.547]], "O": [[2.22, 1.809, 6.07], [3.574, 6.42, 6.795], [7.584, 4.912, 1.832], [7.132, 0.255, 6.335], [9.38, 4.265, 5.453], [3.775, 8.155, 1.023], [6.18, 8.443, 2.182], [1.237, 7.717, 4.817], [1.92, 9.748, 2.141], [0.407, 8.544, 8.336], [6.991, 8.984, 4.493], [4.262, 8.655, 4.149], [9.338, 3.29, 3.071], [9.338, 4.55, 9.029], [8.49, 9.763, 0.813], [7.077, 8.14, 7.02], [0.029, 2.273, 8.102], [3.932, 3.639, 4.259], [4.315, 4.752, 8.608], [6.844, 0.81, 10.084], [0.666, 3.509, 10.345], [5.799, 6.56, 4.002], [5.604, 2.014, 7.747], [1.546, 1.349, 0.882], [9.894, 8.281, 2.923], [8.447, 9.693, 8.883], [7.422, 2.295, 1.551], [1.323, 8.334, 0.043], [3.178, 3.495, 0.683], [5.301, 1.618, 5.147], [9.28, 6.523, 7.173], [9.129, 9.23, 6.131], [4.643, 10.307, 6.955], [1.674, 7.125, 2.362], [2.157, 6.427, 8.979], [1.164, 3.763, 4.153], [5.731, 6.676, 0.175], [3.028, 8.948, 8.737], [2.526, 1.231, 3.431], [9.022, 2.188, 10.086], [7.064, 5.321, 7.986], [2.446, 2.006, 9.112], [6.038, 9.117, 10.265], [5.772, 4.059, 6.137], [1.987, 4.275, 7.401], [6.632, 3.442, 3.749], [8.567, 7.098, 9.426], [6.549, 3.387, 9.848], [4.029, 0.509, 1.191], [10.276, 5.813, 3.483]], "Si": [[5.395, 3.199, 4.799], [10.093, 3.177, 9.308], [7.812, 3.542, 2.584], [5.707, 8.139, 3.765], [5.382, 8.08, 0.806], [2.212, 8.332, 1.428], [2.653, 0.622, 1.939], [2.933, 5.447, 7.886], [7.496, 9.323, 6.033], [10.245, 4.26, 4.145], [0.413, 7.302, 3.523], [1.794, 8.015, 9.089], [5.627, 0.871, 6.56], [2.056, 2.677, 10.592], [8.549, 5.809, 8.454], [7.498, 9.928, 10.182], [7.452, 2.243, 10.529]], "Sr": [[5.179, 4.551, 1.044], [8.559, 6.968, 1.269], [10.612, 10.597, 9.952], [3.243, 6.213, 4.485], [4.299, 0.409, 9.429], [8.711, 10.27, 3.119], [2.671, 9.883, 5.406], [7.585, 5.746, 5.453], [5.152, 7.562, 8.258]], "Ti": [[9.242, 8.284, 7.782], [5.809, 3.873, 8.048]]}}, "run_times": ["a learned potential's quench at 7 K/ps in LAMMPS, 4 melts to a run, 4 runs (402 atoms): 3,498 to 4,213 s each on 4 vCPUs (AMD EPYC).", "a learned potential's quench of 6 small cells in LAMMPS (78 atoms): 209 s on 4 vCPUs (AMD EPYC).", "r²SCAN relaxation, 6 runs (78 to 80 atoms): 22 to 138 s each on 16 vCPUs (AMD EPYC, Intel Xeon).", "r²SCAN single point, 6 runs (78 to 80 atoms): 6 to 13 s each on 16 vCPUs (AMD EPYC, Intel Xeon).", "HSE06 single point, 6 runs (78 to 80 atoms): 14 to 44 s each on 16 vCPUs (AMD EPYC, Intel Xeon)."]}